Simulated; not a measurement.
{"formula": "La2SbO5F", "space_group": "P2_1/c", "property": "elastic stiffness", "method": {"name": "r²SCAN, from the stresses under strains of about 1% with the atoms relaxed, at 0 K", "program": "dft", "known_error": "In our tests of r²SCAN on semiconductors and insulators without moments, the bulk modulus was typically 6% from the measured one (167 crystals), and the shear modulus 4%, mostly too high (57)."}, "notes": ["The constants are the independent ones, in Voigt's notation, with x along a and y in the plane of a and b.", "The first three moduli are a polycrystal's, as Hill's means of Reuss's and Voigt's bounds, and they give the sound speeds and the Debye temperature. The hydrostatic bulk modulus is a single crystal's, in the limit of zero pressure. The minimum conductivity is Cahill's estimate of what vibrations alone would carry in the same solid fully disordered, at high temperature, and isn't the crystal's.", "An elastically stable crystal can still have unstable vibrations.", "The values leave out spin–orbit coupling.", "The remaining notes are on the crystal's structure and ground state.", "The gap in r²SCAN is typically 20 to 30% too narrow, by our tests."], "values": {"bulk_modulus_GPa": 145, "shear_modulus_GPa": 58.3, "young_modulus_GPa": 154, "poisson_ratio": 0.32, "elastically_stable": true, "elastic_constants_GPa": {"C11": 222, "C12": 103, "C13": 89.4, "C22": 211, "C23": 110, "C33": 276, "C44": 57.2, "C55": 43.3, "C66": 67.5, "C15": 13.1, "C25": -9.2, "C35": 10.9, "C46": 3.1}, "density_g_per_cm3": 6.8, "hydrostatic_bulk_modulus_GPa": 144, "bulk_modulus_bounds_GPa": [144, 146], "shear_modulus_bounds_GPa": [56.0, 60.6], "universal_anisotropy_index": 0.43, "bulk_over_shear_modulus": 2.49, "young_moduli_along_x_y_z_GPa": [160, 136, 207], "linear_compressibilities_along_x_y_z_per_TPa": [2.67, 2.45, 1.81], "longitudinal_sound_speed_km_per_s": 5.73, "transverse_sound_speed_km_per_s": 2.93, "mean_sound_speed_km_per_s": 3.28, "debye_temperature_K": 410, "minimum_lattice_thermal_conductivity_W_per_m_K": 1.1}, "structure": {"cell": {"a": 7.101, "b": 6.702, "c": 12.071, "beta": 122.01}, "sites": [["La", "4e", 0.0298, 0.2167, 0.411], ["La", "4e", 0.4098, 0.088, 0.286], ["Sb", "4e", 0.2902, 0.6454, 0.4289], ["O", "4e", 0.0103, 0.0696, 0.2103], ["O", "4e", 0.2322, 0.5528, 0.5642], ["O", "4e", 0.272, 0.5819, 0.9769], ["O", "4e", 0.3496, 0.7316, 0.2935], ["O", "4e", 0.378, 0.1487, 0.9278], ["F", "4e", 0.2219, 0.1164, 0.6441]], "relaxed_in": "r²SCAN", "starting_structure": "a guess, made by putting other elements into another crystal's structure, and relaxing or resizing it with learned potentials"}, "ground_state": {"method": "r²SCAN", "program": "dft", "energy_above_hull_meV_per_atom": 0, "magnetic_order": "none"}, "run_times": {"this_property": ["r²SCAN relaxation in a fixed cell for the elastic constants, 9 runs (36 atoms, 36 k-points): from 25 s (5 steps) to 99 s (6 steps) on 16 vCPUs, summing to 7.8 min."]}}